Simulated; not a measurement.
{"series": "Adsorption of the hydrides of C, N, O and F on β-Si₃N₄(0001) with 6.0 Cl and 6.0 NH per nm², beyond DFT", "what_changes": "the element", "about": "These values are gathered from the members' own records, and the series may have further members that aren't given here. A pair of members is compared in the methods that have both. The methods disagree on it if two put it in opposite orders, each by more than any stated margin, and it's otherwise too close to tell if one is within that margin. Signs are counted likewise. A percentage is null where the mean size is within the margin. Agreement between methods doesn't show that they're right.", "quantities": [{"quantity": "adsorption energy, in eV", "methods_and_checks": ["Plane-wave PAW DFT, with one adsorbate in a periodic slab's cell. A learned potential proposed the poses, r²SCAN+rVV10 relaxed the best, and the other functionals took its lowest structure, which they relaxed again on metals and left as it was elsewhere, so another form may be lower in them. Each value is for the lowest structure found in which the adsorbate stays whole, counted from the clean slab and the free adsorbate, and is negative for binding. A member that reacted in every start, or in effect in its lowest structure, is missing. Reactions weren't searched for and no barrier was calculated, so a member with no remark on a lower product may be only metastable too. Members can also differ in their cell, as each one's coverage shows, and unlike surfaces in their slab's thickness and in how fully they're ended. The methods beyond DFT are single points on r²SCAN+rVV10's structures. The RPA takes the whole slab and PBEsol's orbitals, and rSE adds renormalised single excitations. A CCSD(T)-corrected value is RPA+rSE's on the slab, or failing that r²SCAN+rVV10's, plus CCSD(T)'s difference from it on a capped cluster."], "members": [{"member": "NH3", "note": "0.7 per nm²; no bond to the surface; in r²SCAN+rVV10 its class is unchecked against measurements; in CCSD(T) its class is unchecked against measurements", "CCSD(T)-corrected": -0.17, "RPA+rSE": -0.17, "RPA": -0.14, "r²SCAN+rVV10": -0.19, "rev-vdW-DF2": -0.16, "RPBE-D3": -0.16, "HSE06-D3": -0.18, "ωB97M-V": -0.19}, {"member": "H2O", "note": "0.7 per nm²; no bond to the surface; the search also met a lower product of a reaction, at -0.53 eV in r²SCAN+rVV10; in r²SCAN+rVV10 its class is unchecked against measurements; in CCSD(T) its class is unchecked against measurements", "CCSD(T)-corrected": -0.14, "RPA+rSE": -0.16, "RPA": -0.11, "r²SCAN+rVV10": -0.18, "rev-vdW-DF2": -0.13, "RPBE-D3": -0.15, "HSE06-D3": -0.15, "ωB97M-V": -0.16}, {"member": "HF", "note": "0.7 per nm²; hydrogen-bonded; the search also met a lower product of a reaction, at -0.85 eV in r²SCAN+rVV10; in r²SCAN+rVV10 its class is unchecked against measurements; in CCSD(T) its class is unchecked against measurements", "CCSD(T)-corrected": -0.14, "RPA+rSE": -0.17, "RPA": -0.1, "r²SCAN+rVV10": -0.19, "rev-vdW-DF2": -0.16, "RPBE-D3": -0.15, "HSE06-D3": -0.17, "ωB97M-V": -0.16}], "agreement": {"margin": 0.05, "all methods": {"on_each_member's_sign": {"agree": 3, "disagree": 0}, "on_each_pair's_order": {"agree": 0, "disagree": 0, "too_close_to_tell": 3}}, "RPA+rSE against CCSD(T)-corrected": {"on_each_member's_sign": {"agree": 3, "disagree": 0}, "on_each_pair's_order": {"agree": 0, "disagree": 0, "too_close_to_tell": 3}, "mean_difference": -0.0167, "mean_absolute_difference_as_percent_of_the_mean_size": 11.1, "mean_absolute_difference_in_changes_between_members_as_percent_of_their_mean_size": null}, "RPA against CCSD(T)-corrected": {"on_each_member's_sign": {"agree": 3, "disagree": 0}, "on_each_pair's_order": {"agree": 0, "disagree": 0, "too_close_to_tell": 3}, "mean_difference": 0.0333, "mean_absolute_difference_as_percent_of_the_mean_size": 22.2, "mean_absolute_difference_in_changes_between_members_as_percent_of_their_mean_size": null}, "r²SCAN+rVV10 against CCSD(T)-corrected": {"on_each_member's_sign": {"agree": 3, "disagree": 0}, "on_each_pair's_order": {"agree": 0, "disagree": 0, "too_close_to_tell": 3}, "mean_difference": -0.0367, "mean_absolute_difference_as_percent_of_the_mean_size": 24.4, "mean_absolute_difference_in_changes_between_members_as_percent_of_their_mean_size": null}, "rev-vdW-DF2 against CCSD(T)-corrected": {"on_each_member's_sign": {"agree": 3, "disagree": 0}, "on_each_pair's_order": {"agree": 0, "disagree": 0, "too_close_to_tell": 3}, "mean_difference": 0.0, "mean_absolute_difference_as_percent_of_the_mean_size": 8.9, "mean_absolute_difference_in_changes_between_members_as_percent_of_their_mean_size": null}, "RPBE-D3 against CCSD(T)-corrected": {"on_each_member's_sign": {"agree": 3, "disagree": 0}, "on_each_pair's_order": {"agree": 0, "disagree": 0, "too_close_to_tell": 3}, "mean_difference": -0.00333, "mean_absolute_difference_as_percent_of_the_mean_size": 6.7, "mean_absolute_difference_in_changes_between_members_as_percent_of_their_mean_size": null}, "HSE06-D3 against CCSD(T)-corrected": {"on_each_member's_sign": {"agree": 3, "disagree": 0}, "on_each_pair's_order": {"agree": 0, "disagree": 0, "too_close_to_tell": 3}, "mean_difference": -0.0167, "mean_absolute_difference_as_percent_of_the_mean_size": 11.1, "mean_absolute_difference_in_changes_between_members_as_percent_of_their_mean_size": null}, "ωB97M-V against CCSD(T)-corrected": {"on_each_member's_sign": {"agree": 3, "disagree": 0}, "on_each_pair's_order": {"agree": 0, "disagree": 0, "too_close_to_tell": 3}, "mean_difference": -0.02, "mean_absolute_difference_as_percent_of_the_mean_size": 13.3, "mean_absolute_difference_in_changes_between_members_as_percent_of_their_mean_size": null}}}]}